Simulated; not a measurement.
{"material": "Pa-3 PdSb₂(100) on Fm-3m MgO(100)", "family": "metals on semiconductors and insulators", "design": {"substrate": "MgO", "film": "PdSb2", "fit": 1}, "method": "One abrupt interface between two stoichiometric slabs in vacuum, at 0 K, with the film strained to the substrate. Indices are on the axes of each space group's standard setting. Each crystal was relaxed beforehand in r²SCAN+rVV10 in VASP. The learned potential PET-MAD ranked its faces and endings, and with D3 chose the arrangement, and but for magnetic metals and some other magnets set the film's thinning and inner displacements and each slab's far face, which DFT holds as they are. r²SCAN+rVV10 in our DFT code (PAW, 480 eV, dipole correction) relaxed up to 6 Å on each side of the interface, and the same atoms of each slab alone, for up to three pairs of endings. The values are those of the pair with the highest work of separation less the cost of its two cuts, which is the potential's less what the bare slabs gain in DFT. Band edges are those of the unstrained bulk crystals in HSE06, plus any spin–orbit shift from r²SCAN in VASP, lined up by the atoms' potentials in each slab's middle, and followed to the interface along any field there.", "check_against_measurements": {"summary": "The barriers were compared with published measurements on 249 pairs, whatever face was measured and with a pair's two barriers related by its measured gap, and were 0.45 eV off for electrons and 0.53 for holes (root mean square), with the largest misses on wide gaps. Their differences between two substrates under one metal beat predicting none, though for electrons only narrowly without the gaps of over 5 eV, but those between two metals on one substrate didn't: they were 0.44 eV off against 0.38, though 70% of those measured at 0.2 eV or more had the right sign. The works were compared with those of 62 pairs, mostly from liquid drops on ceramics or glass and then raised by 28% (the median by which the solid metals' calculated surface energies exceed their liquids' measured surface tensions), and were 0.76 J/m² too high on average, most of all on nitrides, SiC and diamond, and their differences were worse than predicting none (1.04 against 0.54 J/m²). The dipole is unchecked. Where two metals' barriers were calculated to differ by 0.65 eV or more, the measured difference was typically a third of that, so a ranking of metals is the calculation's, and may not hold in real contacts. The 25 electron barriers that were calculated at 0.6 eV or less, with 1.5 eV or more for holes, were 0.5 eV too low on average. About a fifth of the library was added after this comparison: most of its magnets, ordered alloys and semimetals, every crystal of over 24 atoms, and those with Pr, Nd or a noble gas. Eleven electron barriers with those metals, seven of them Cr's, were then 0.77 eV off, or 0.43 without Cr on BN, which was 2.2 eV too low. Three more were stopped unfinished.", "properties": {"electron barrier": {"bar": "missed, with an error in a change of substrate of 0.63 eV, against a bar of 0.40 and 1.31 for predicting no change", "least_change_taken_as_resolved": "0.65 eV"}, "hole barrier": {"bar": "missed, with an error in a change of substrate of 0.80 eV, against a bar of 0.40 and 1.71 for predicting no change", "least_change_taken_as_resolved": "0.8 eV"}}, "failed": {"a barrier's change between two metals on one substrate": "an error of 0.44 eV, against a bar of 0.40 and 0.38 for predicting no change", "work of separation": "an error in a change of 1.04 J/m², against a bar of 0.45 and 0.54 for predicting no change"}}, "known_limit": "Against measurements of liquid metals on crystals with a gap, this method's works of separation did worse than predicting no change. They are those of ideal, clean faces, and can be many times the measured ones, above all on diamond, SiC and nitrides. Our DFT code often warns that a k-mesh, which is shifted off Γ, lacks the crystal's symmetry. For 107 bulk crystals with that warning, the HSE06 gaps were within 0.1 eV of VASP's. Its effect on the slabs is untested.", "warnings": ["Nothing tests how far the two crystals would react in time, or whether this interface could be grown. Other faces, endings or oxygen contents can give very different values."], "substrate": {"formula": "MgO", "space_group": "Fm-3m", "lattice_lengths_A": [4.185, 4.185, 4.185], "face": "(100)", "cells_in_the_ending": 1, "outer_planes_before_relaxing": "MgO, MgO at 2.1 Å", "on_the_relaxed_bare_face": "each element's outermost atom lies at a depth of 0.0 Å for O and 0.0 Å for Mg", "hse06_gap_eV": 6.69, "r2scan_rvv10_gap_without_spin_orbit_coupling_eV": 5.78, "spin_orbit_coupling_included": false, "bare_ionisation_energy_eV": 6.3, "bare_electron_affinity_eV": -0.39}, "film": {"formula": "PdSb2", "space_group": "Pa-3", "lattice_lengths_A": [6.495, 6.495, 6.495], "face": "(100)", "cells_in_the_ending": 1, "outer_planes_before_relaxing": "Sb₂, Pd₂ at 0.8 Å, Sb₂ at 1.6 Å", "on_the_relaxed_bare_face": "each element's outermost atom lies at a depth of 0.0 Å for Sb and 0.8 Å for Pd", "note": "The lattice lengths are the unstrained crystal's, and the bare levels the strained film's.", "bare_work_function_eV": 4.57}, "fit": "1 cell of PdSb₂(100) on 5 of MgO(100), with [001] along [01-3], in 43.8 Å² and 114 atoms; the film is strained by +1.9% and +1.9% in the plane and −1.6% along its normal", "values": {"electron_barrier_eV": 4.73, "hole_barrier_eV": 1.97, "work_of_separation_J_per_m2": 0.4, "shortest_distance_across_A": 3.12, "interface_dipole_eV": 0.24}, "standard_errors": {}, "definitions": {"electron_barrier_eV": "The substrate's conduction edge less the Fermi level.", "hole_barrier_eV": "The Fermi level less the substrate's valence edge.", "work_of_separation_J_per_m2": "The energy to part the interface into two relaxed slabs, with the film still strained.", "shortest_distance_across_A": "The shortest distance between an atom of the substrate and one of the film.", "interface_dipole_eV": "How far joining raises the film's levels against the substrate's, from where a common vacuum level puts them."}, "search": ["the learned potential PET-MAD, with D3's dispersion, relaxed 32 placings, and has a work of separation of 0.67 J/m² for this one", "MgO ends, before relaxing and in one cell of its face, in MgO, MgO at 2.1 Å", "PdSb₂ ends, before relaxing and in one cell of its face, in Sb₂, Pd₂ at 0.8 Å, Sb₂ at 1.6 Å"], "other_endings": [], "bonding": "shortest distance across 3.12 Å (Sb–Mg, the film's atom first); contacts within 1.17 times their covalent radii and 0.7 Å of both atoms' shortest: Sb–Mg 4.6 per nm² at 3.12–3.14 Å", "structure": {"cell_A": [[2.959, 5.918, 0.0], [-5.918, 2.959, 0.0], [0.0, 0.0, 44.8]], "symbols": "Mg O Mg O Mg O Mg O Mg O Mg O Mg O Mg O Mg O Mg O Mg O Mg O Mg O Mg O Mg O Mg O Mg O Mg O Mg O Mg O Mg O Mg O Mg O Mg O Mg O Mg O Mg O Mg O Mg O Mg O Mg O Mg O Mg O Mg O Mg O Mg O Mg O Mg O Mg O Mg O Mg O Mg O Mg O Mg O Mg O Sb Sb Pd Pd Sb Sb Sb Sb Pd Pd Sb Sb Sb Sb Pd Pd Sb Sb Sb Sb Pd Pd Sb Sb", "substrate_atoms": 90, "positions_from_the_learned_potential_A": [[-2.96, 2.96, 7.21], [-1.48, 4.44, 7.2], [-1.48, 4.44, 9.3], [-2.96, 2.96, 9.32], [-0.0, 5.92, 11.4], [-1.48, 4.44, 11.42], [-1.48, 4.44, 13.5], [-2.96, 5.92, 13.5], [-2.96, 2.96, 15.59], [-1.48, 4.44, 15.59], [-1.48, 4.44, 17.68], [-0.0, 2.96, 17.68], [-2.96, 2.96, 19.79], [-1.48, 4.44, 19.75], [-1.48, 4.44, 21.89], [-2.95, 2.96, 21.85], [-2.95, 2.96, 24.01], [-1.47, 4.44, 23.95], [-2.96, 5.92, 7.21], [-1.48, 7.4, 7.2], [-1.48, 7.4, 9.3], [-2.96, 5.92, 9.32], [-2.96, 2.96, 11.4], [-1.48, 7.4, 11.42], [-1.48, 7.4, 13.5], [-2.96, 8.88, 13.5], [-2.96, 5.92, 15.59], [-1.48, 7.4, 15.59], [-1.48, 7.4, 17.68], [-0.0, 5.92, 17.68], [-2.96, 5.92, 19.79], [-1.48, 7.4, 19.75], [-1.48, 7.4, 21.89], [-2.96, 5.92, 21.85], [-2.96, 5.92, 23.99], [-1.48, 7.39, 23.94], [2.96, 5.92, 7.21], [-4.44, 4.44, 7.2], [-4.44, 4.44, 9.3], [2.96, 5.92, 9.32], [-2.96, 5.92, 11.4], [-4.44, 4.44, 11.42], [-4.44, 4.44, 13.5], [0.0, 2.96, 13.5], [0.0, 0.0, 15.59], [-4.44, 4.44, 15.59], [-4.44, 4.44, 17.68], [-2.96, 2.96, 17.68], [-5.92, 2.96, 19.79], [-4.44, 4.44, 19.75], [-4.44, 4.44, 21.89], [-5.92, 2.96, 21.85], [-2.96, 8.88, 24.01], [-4.45, 4.44, 23.95], [-0.0, 2.96, 7.21], [1.48, 4.44, 7.2], [1.48, 4.44, 9.3], [-0.0, 2.96, 9.32], [2.96, 5.92, 11.4], [1.48, 4.44, 11.42], [1.48, 4.44, 13.5], [0.0, 5.92, 13.5], [0.0, 2.96, 15.59], [1.48, 4.44, 15.59], [1.48, 4.44, 17.68], [-2.96, 5.92, 17.68], [0.0, 2.96, 19.79], [1.48, 4.44, 19.75], [1.48, 4.44, 21.89], [0.0, 2.96, 21.85], [0.0, 2.96, 23.98], [1.47, 4.45, 23.95], [-0.0, 5.92, 7.21], [-1.48, 1.48, 7.2], [-1.48, 1.48, 9.3], [-0.0, 5.92, 9.32], [-0.0, 2.96, 11.4], [-1.48, 1.48, 11.42], [-1.48, 1.48, 13.5], [-2.96, 2.96, 13.5], [0.0, 5.92, 15.59], [-1.48, 1.48, 15.59], [-1.48, 1.48, 17.68], [2.96, 5.92, 17.68], [0.0, 5.92, 19.79], [-1.48, 1.48, 19.75], [-1.48, 1.48, 21.89], [0.0, 5.92, 21.84], [0.0, 5.92, 23.97], [-1.47, 1.47, 23.96], [-0.1, 4.85, 37.6], [-0.34, 1.27, 37.6], [-4.4, 5.89, 36.7], [0.11, 7.33, 36.71], [-2.58, 4.01, 36.38], [-2.48, 7.66, 36.38], [0.21, 5.51, 34.64], [0.0, 1.92, 34.63], [-3.15, 8.22, 33.84], [-1.73, 3.82, 33.84], [-3.57, 1.96, 33.1], [-3.53, 5.64, 33.1], [-0.59, 4.14, 31.41], [-0.61, 0.46, 31.41], [-4.71, 5.27, 30.7], [-0.2, 6.72, 30.7], [-2.96, 3.37, 29.95], [-2.77, 6.97, 29.95], [0.38, 6.01, 28.16], [0.31, 2.34, 28.16], [-2.96, 8.64, 27.76], [-1.5, 4.22, 27.8], [-3.4, 2.57, 27.0], [-3.14, 6.13, 27.01]], "relaxed_positions_A": [[-2.96, 2.96, 7.21], [-1.48, 4.44, 7.2], [-1.48, 4.44, 9.3], [-2.96, 2.96, 9.32], [-0.0, 5.92, 11.4], [-1.48, 4.44, 11.42], [-1.48, 4.44, 13.5], [-2.96, 5.92, 13.5], [-2.96, 2.96, 15.59], [-1.48, 4.44, 15.59], [-1.48, 4.44, 17.68], [0.0, 2.96, 17.68], [-2.95, 2.96, 19.78], [-1.48, 4.44, 19.78], [-1.47, 4.44, 21.89], [-2.95, 2.97, 21.88], [-2.94, 2.98, 23.98], [-1.46, 4.45, 23.99], [-2.96, 5.92, 7.21], [-1.48, 7.4, 7.2], [-1.48, 7.4, 9.3], [-2.96, 5.92, 9.32], [-2.96, 2.96, 11.4], [-1.48, 7.4, 11.42], [-1.48, 7.4, 13.5], [-2.96, 8.88, 13.5], [-2.96, 5.92, 15.59], [-1.48, 7.4, 15.59], [-1.48, 7.4, 17.68], [0.0, 5.92, 17.68], [-2.96, 5.92, 19.78], [-1.48, 7.4, 19.78], [-1.47, 7.41, 21.89], [-2.95, 5.92, 21.88], [-2.95, 5.93, 23.96], [-1.47, 7.4, 24.01], [2.96, 5.92, 7.21], [-4.44, 4.44, 7.2], [-4.44, 4.44, 9.3], [2.96, 5.92, 9.32], [-2.96, 5.92, 11.4], [-4.44, 4.44, 11.42], [-4.44, 4.44, 13.5], [0.0, 2.96, 13.5], [0.0, 0.0, 15.59], [-4.44, 4.44, 15.59], [-4.44, 4.44, 17.68], [-2.96, 2.96, 17.68], [-5.91, 2.96, 19.78], [-4.43, 4.44, 19.78], [-4.43, 4.44, 21.89], [-5.91, 2.96, 21.89], [-2.96, 8.89, 24.0], [-4.43, 4.45, 24.01], [-0.0, 2.96, 7.21], [1.48, 4.44, 7.2], [1.48, 4.44, 9.3], [-0.0, 2.96, 9.32], [2.96, 5.92, 11.4], [1.48, 4.44, 11.42], [1.48, 4.44, 13.5], [0.0, 5.92, 13.5], [0.0, 2.96, 15.59], [1.48, 4.44, 15.59], [1.48, 4.44, 17.68], [-2.96, 5.92, 17.68], [0.0, 2.96, 19.78], [1.48, 4.44, 19.78], [1.49, 4.45, 21.89], [0.01, 2.96, 21.88], [0.01, 2.97, 23.98], [1.48, 4.45, 24.0], [-0.0, 5.92, 7.21], [-1.48, 1.48, 7.2], [-1.48, 1.48, 9.3], [-0.0, 5.92, 9.32], [-0.0, 2.96, 11.4], [-1.48, 1.48, 11.42], [-1.48, 1.48, 13.5], [-2.96, 2.96, 13.5], [0.0, 5.92, 15.59], [-1.48, 1.48, 15.59], [-1.48, 1.48, 17.68], [2.96, 5.92, 17.68], [0.0, 5.92, 19.78], [-1.48, 1.48, 19.78], [-1.47, 1.48, 21.89], [0.01, 5.93, 21.88], [0.01, 5.92, 23.97], [-1.47, 1.48, 24.01], [-0.16, 4.79, 37.6], [-0.4, 1.21, 37.6], [-4.46, 5.83, 36.7], [0.05, 7.27, 36.71], [-2.65, 3.95, 36.38], [-2.54, 7.6, 36.38], [0.15, 5.45, 34.64], [-0.06, 1.86, 34.64], [-3.21, 8.16, 33.84], [-1.8, 3.76, 33.84], [-3.63, 1.9, 33.1], [-3.59, 5.58, 33.1], [-0.66, 4.08, 31.4], [-0.68, 0.4, 31.4], [-4.79, 5.2, 30.7], [-0.27, 6.65, 30.7], [-3.01, 3.3, 29.95], [-2.86, 6.91, 29.97], [0.26, 5.92, 28.15], [0.21, 2.25, 28.17], [-3.08, 8.57, 27.78], [-1.59, 4.11, 27.76], [-3.53, 2.51, 27.02], [-3.21, 6.06, 27.07]], "largest_force_eV_per_A": 0.047}, "run_times": ["structure search with the learned potential PET-MAD and D3 (114 atoms): 141 s on 16 vCPUs (AMD EPYC).", "r²SCAN+rVV10 potentials and edges of a bulk crystal in our DFT code (2 atoms): 6 s on 16 vCPUs (Intel Xeon).", "HSE06 band edges of a bulk crystal in our DFT code (2 atoms): 4 s on 16 vCPUs (AMD EPYC).", "r²SCAN+rVV10 relaxation of a slab in our DFT code, 3 runs (24 to 114 atoms): 74 to 933 s each on 16 vCPUs (AMD EPYC).", "r²SCAN+rVV10 single point of a slab in our DFT code, 3 runs (24 to 114 atoms): 42 to 370 s each on 16 vCPUs (AMD EPYC)."]}